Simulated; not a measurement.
{"solid": "Mo4O11", "about": "A crystal that was tested as a rival to conductors in their atomic layer deposition. It may be unstable, or no solid at these temperatures. It was relaxed from 3 structures of databases, of which the lowest goes on, with no shaking. No other forms were searched, so this needn't be the lowest or the usual one.", "method": "Plane-wave PAW DFT, with no Hubbard U or spin–orbit coupling. rev-vdW-DF2 made the structures, and the other functionals are single points on those. Each energy had a search for lower electronic states, and is extrapolated to no smearing. optB88-vdW is close kin to rev-vdW-DF2, so their agreement shows little, and RPBE has no dispersion, which leaves layered and molecular crystals strained or unbound. Every functional's thermal terms come from rev-vdW-DF2's harmonic phonons (by phonopy), at a fixed volume, with no electronic, magnetic or configurational entropy. Melting, sublimation and other changes of phase are ignored.", "lab_check": "This sort of solid hasn't been checked against measurements here.", "formation_in_eV_an_atom": {"from": "solid Mo and O₂ as an ideal gas at 1 bar", "static_energy": {"rev-vdW-DF2": -2.084, "r²SCAN+rVV10": -2.122, "optB88-vdW": -2.178, "RPBE": -1.865}, "agreement_on_that": "The methods agree on the sign, and range over 0.31 eV an atom, or 15% of their mean.", "enthalpy_at_298_K": {"rev-vdW-DF2": -2.071, "r²SCAN+rVV10": -2.109, "optB88-vdW": -2.164, "RPBE": -1.851}, "free_energy_at_200_°C": {"rev-vdW-DF2": -1.76, "r²SCAN+rVV10": -1.798, "optB88-vdW": -1.854, "RPBE": -1.541}, "free_energy_at_300_°C": {"rev-vdW-DF2": -1.696, "r²SCAN+rVV10": -1.734, "optB88-vdW": -1.79, "RPBE": -1.477}, "free_energy_at_400_°C": {"rev-vdW-DF2": -1.633, "r²SCAN+rVV10": -1.67, "optB88-vdW": -1.726, "RPBE": -1.413}}, "in_rev-vdW-DF2": {"space_group": "P2_1/c (14)", "volume_in_Å³_an_atom": 15.04, "shortest_distances_in_Å": {"Mo–O": 1.759, "O–O": 2.67}, "structure": {"cell": {"a_Å": 6.711, "b_Å": 5.468, "c_Å": 24.672, "alpha": 90.0, "beta": 94.368, "gamma": 90.0}, "fractional_positions": "Mo 0.3123 0.2157 0.0431; Mo 0.6665 0.2297 0.2796; Mo 0.0072 0.7283 0.3372; Mo 0.3123 0.2843 0.5431; Mo 0.6665 0.2703 0.7796; Mo 0.6877 0.7843 0.9569; Mo 0.9928 0.2283 0.1628; Mo 0.3448 0.2352 0.3984; Mo 0.3448 0.2648 0.8984; Mo 0.6877 0.7157 0.4569; Mo 0.6552 0.7648 0.6016; Mo 0.0072 0.7717 0.8372; Mo 0.9928 0.2717 0.6628; Mo 0.3335 0.7703 0.7204; Mo 0.6552 0.7352 0.1016; Mo 0.3335 0.7297 0.2204; O 0.7851 0.0095 0.1211; O 0.1408 0.5377 0.6838; O 0.8311 0.2308 0.2193; O 0.4889 0.4441 0.0618; O 0.8828 0.7655 0.9129; O 0.5695 0.0743 0.9474; O 0.2149 0.5095 0.3789; O 0.8279 0.5126 0.1278; O 0.2155 0.2429 0.4741; O 0.1689 0.7692 0.7807; O 0.1172 0.2655 0.5871; O 0.8592 0.4623 0.3162; O 0.2149 0.9905 0.8789; O 0.4305 0.9257 0.0526; O 0.8592 0.0377 0.8162; O 0.4305 0.5743 0.5526; O 0.1689 0.7308 0.2807; O 0.4875 0.5029 0.7474; O 0.8296 0.9562 0.3104; O 0.4875 0.9971 0.2474; O 0.4870 0.7284 0.1547; O 0.5111 0.5559 0.9382; O 0.1172 0.2345 0.0871; O 0.8828 0.7345 0.4129; O 0.7851 0.4905 0.6211; O 0.1704 0.4562 0.1896; O 0.1721 0.0126 0.3722; O 0.8279 0.9874 0.6278; O 0.7845 0.7571 0.5259; O 0.5125 0.0029 0.7526; O 0.5695 0.4257 0.4474; O 0.5125 0.4971 0.2526; O 0.5130 0.2716 0.8453; O 0.2155 0.2571 0.9741; O 0.4889 0.0559 0.5618; O 0.4870 0.7716 0.6547; O 0.1721 0.4874 0.8722; O 0.5130 0.2284 0.3453; O 0.8311 0.2692 0.7193; O 0.1408 0.9623 0.1838; O 0.1704 0.0438 0.6896; O 0.5111 0.9441 0.4382; O 0.8296 0.5438 0.8104; O 0.7845 0.7429 0.0259"}, "other_forms": [{"space_group": "Pna2_1 (33)", "higher_by_eV_an_atom": 0.003}, {"space_group": "Pnma (62)", "higher_by_eV_an_atom": 0.004}], "phonons": {"atoms_in_the_supercell": 120, "highest_in_cm⁻¹_with_no_LO–TO_splitting": 957, "zero_point_energy_in_eV_an_atom": 0.071, "entropy_at_298_K_in_J/K_a_mole_of_formula_units": 289.8}}, "doubts": ["Some of these results are doubtful; see the notes after them."], "notes_on_the_results": {"doubts": ["0.9% of its modes are imaginary, down to 84i cm⁻¹, so either this structure would distort or the supercell or its k-mesh is too small. They count as 50 cm⁻¹, which makes its entropy doubtful.", "The phonons' undisplaced supercell has forces of up to 0.18 eV/Å, so its k-mesh is too coarse or its electronic state is another, and its thermal terms are doubtful."]}, "run_times": ["rev-vdW-DF2 relaxation of a crystal, 3 runs (60 atoms): 23 to 34 s each on 16 vCPUs (AMD EPYC).", "rev-vdW-DF2 single point, with a search for lower electronic states, 3 runs (60 atoms): 53 to 62 s each on 16 vCPUs (AMD EPYC).", "r²SCAN+rVV10 single point, with a search for lower electronic states (60 atoms): 99 s on 16 vCPUs (AMD EPYC).", "optB88-vdW single point, with a search for lower electronic states (60 atoms): 44 s on 16 vCPUs (AMD EPYC).", "RPBE single point, with a search for lower electronic states (60 atoms): 42 s on 16 vCPUs (AMD EPYC).", "rev-vdW-DF2 forces for phonopy's finite displacements, in the DFT code (120 atoms): 1,150 s on 16 vCPUs (AMD EPYC)."]}